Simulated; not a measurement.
{"series": "Selective deposition: each precursor on a layer of SiMe₃(NMe₂) [(dimethylamino)trimethylsilane] on bare Ru(0001)", "what_changes": "the precursor", "about": "These values are gathered from the members' own records, and the series may have further members that aren't given here. A pair of members is compared in the methods that have both. The methods disagree on it if two put it in opposite orders, each by more than any stated margin, and it's otherwise too close to tell if one is within that margin. Signs are counted likewise. A percentage is null where the mean size is within the margin. Agreement between methods doesn't show that they're right.", "quantities": [{"quantity": "the whole precursor's adsorption energy on the full layer, in eV", "methods_and_checks": ["Plane-wave PAW DFT on slabs in the DFT code. Learned potentials proposed the structures, r²SCAN+rVV10 converged them, and any other method is a single point on those. Energies have no zero-point terms. Each member has the fastest of its searched reactions, by transition-state theory at 250 °C and 10 Pa, so the sort can change along the series. A product can fall back until its by-product leaves, or until a further step uses it up, which is assumed to take a second. An H atom that splits off an arriving molecule on a metal is assumed not to return. The layer is one packing in a small periodic cell, on an ideal slab, and a missing molecule repeats in every cell. A real layer has a range of gaps, and boundaries and dirt, and can spread aside to make room. A co-reactant can also change it, as by hydrolysing a silane's remaining ligands. So these numbers don't say whether a real film grows. No barrier in a layer has been checked against a measurement. Forty cases on layers were searched again, from another seed and with twice the effort. In r²SCAN+rVV10, 76 bound states moved by 0.06 eV on average (5% of the binding), and three were lower by 0.2 to 0.9 eV. 126 reactions' tops moved by 0.15 eV (13% of their mean distance from the gas's level): 12 were lower by 0.2 to 1.3 eV, and 14 higher by 0.2 to 1.0. So the fastest rate at 250 °C moved over a hundredfold on 17 of 75 faces. Both searches share their potentials and their rules for sites, and can miss the same path. These are calculated steps on ideal slabs, and no forecast of whether or where a film grows, even where the methods agree. A rule that we built on such steps called 22 of 50 published cases of selective deposition rightly (44%), where always saying “no selectivity” gets 25."], "members": [{"member": "Al(iBu)₃ [triisobutylaluminium]", "r²SCAN+rVV10": -1.13, "rev-vdW-DF2": -0.86, "optB88-vdW": -1.3}, {"member": "AlCl₃ [aluminium trichloride]", "r²SCAN+rVV10": -1.46, "rev-vdW-DF2": -1.29, "optB88-vdW": -1.48}, {"member": "AlEt₃ [triethylaluminium]", "r²SCAN+rVV10": -0.87, "rev-vdW-DF2": -0.71, "optB88-vdW": -0.98}, {"member": "AlHMe₂ [hydridodimethylaluminium]", "r²SCAN+rVV10": -0.83, "rev-vdW-DF2": -0.7, "optB88-vdW": -0.87}, {"member": "AlH₃(NMe₃) [trihydrido(trimethylamine)aluminium]", "note": "It binds more strongly beyond a barrier to its entry.", "r²SCAN+rVV10": -0.44, "rev-vdW-DF2": -0.39, "optB88-vdW": -0.54}, {"member": "AlMe₂(OiPr) [isopropoxodimethylaluminium]", "r²SCAN+rVV10": -1.11, "rev-vdW-DF2": -0.83, "optB88-vdW": -1.13}, {"member": "CCTBA [dicobalt hexacarbonyl tert-butylacetylene]", "note": "It binds more strongly beyond a barrier to its entry.", "r²SCAN+rVV10": -0.67, "rev-vdW-DF2": -0.54, "optB88-vdW": -0.82}, {"member": "Co(CO)₃(NO) [tricarbonyl(nitrosyl)cobalt]", "note": "It binds more strongly beyond a barrier to its entry.", "r²SCAN+rVV10": -0.41, "rev-vdW-DF2": -0.33, "optB88-vdW": -0.49}, {"member": "Co(iPr-amd)₂ [bis(N,N'-diisopropylacetamidinato)cobalt]", "r²SCAN+rVV10": -0.79, "rev-vdW-DF2": -0.68, "optB88-vdW": -1.01}, {"member": "CoCp(CO)₂ [dicarbonyl(cyclopentadienyl)cobalt]", "r²SCAN+rVV10": -0.43, "rev-vdW-DF2": -0.33, "optB88-vdW": -0.5}, {"member": "CoCp₂ [bis(cyclopentadienyl)cobalt]", "r²SCAN+rVV10": -0.63, "rev-vdW-DF2": -0.57, "optB88-vdW": -0.75}, {"member": "Cu(dmap)₂ [bis(1-dimethylamino-2-propoxo)copper]", "r²SCAN+rVV10": -0.78, "rev-vdW-DF2": -0.67, "optB88-vdW": -0.98}, {"member": "Cu(hfac)₂ [bis(hexafluoroacetylacetonato)copper]", "note": "It's held by a transfer of charge, with no bond, and so this depends on its coverage.", "r²SCAN+rVV10": -1.21, "rev-vdW-DF2": -1.21, "optB88-vdW": -1.63}, {"member": "Hf(MeCp)₂Me₂ [dimethylbis(methylcyclopentadienyl)hafnium]", "r²SCAN+rVV10": -0.75, "rev-vdW-DF2": -0.66, "optB88-vdW": -0.92}, {"member": "Hf(NEtMe)₄ [tetrakis(ethylmethylamido)hafnium]", "r²SCAN+rVV10": -0.71, "optB88-vdW": -0.88}, {"member": "Hf(NMe₂)₄ [tetrakis(dimethylamido)hafnium]", "r²SCAN+rVV10": -0.71, "rev-vdW-DF2": -0.58, "optB88-vdW": -0.85}, {"member": "Hf(NO₃)₄ [tetrakis(nitrato)hafnium]", "note": "It's held by a transfer of charge, with no bond, and so this depends on its coverage.", "r²SCAN+rVV10": -0.89, "rev-vdW-DF2": -0.83, "optB88-vdW": -1.08}, {"member": "Hf(OiPr)₄ [tetraisopropoxohafnium]", "r²SCAN+rVV10": -0.86, "rev-vdW-DF2": -0.75, "optB88-vdW": -1.11}, {"member": "Hf(OtBu)₄ [tetrakis(tert-butoxo)hafnium]", "r²SCAN+rVV10": -0.8, "rev-vdW-DF2": -0.64, "optB88-vdW": -1.03}, {"member": "HfCp(NMe₂)₃ [(cyclopentadienyl)tris(dimethylamido)hafnium]", "r²SCAN+rVV10": -0.78, "rev-vdW-DF2": -0.65, "optB88-vdW": -0.93}, {"member": "HfCp(OMe)₃ [(cyclopentadienyl)trimethoxohafnium]", "r²SCAN+rVV10": -0.73, "rev-vdW-DF2": -0.6, "optB88-vdW": -0.85}, {"member": "HfCpCl₃ [trichloro(cyclopentadienyl)hafnium]", "note": "It binds more strongly beyond a barrier to its entry.", "r²SCAN+rVV10": -0.5, "rev-vdW-DF2": -0.45, "optB88-vdW": -0.64}, {"member": "HfCp₂Cl₂ [dichlorobis(cyclopentadienyl)hafnium]", "r²SCAN+rVV10": -0.57, "rev-vdW-DF2": -0.49, "optB88-vdW": -0.71}, {"member": "HfCp₂Me₂ [bis(cyclopentadienyl)dimethylhafnium]", "r²SCAN+rVV10": -0.63, "optB88-vdW": -0.76}, {"member": "HfI₄ [hafnium tetraiodide]", "r²SCAN+rVV10": -0.43, "rev-vdW-DF2": -0.38, "optB88-vdW": -0.54}, {"member": "Ir(MeCp)(chd) [(1,3-cyclohexadiene)(methylcyclopentadienyl)iridium]", "r²SCAN+rVV10": -0.7, "rev-vdW-DF2": -0.59, "optB88-vdW": -0.81}, {"member": "Ir(acac)₃ [tris(acetylacetonato)iridium]", "r²SCAN+rVV10": -0.83, "rev-vdW-DF2": -0.64, "optB88-vdW": -1.06}, {"member": "MoCl₅ [molybdenum pentachloride]", "r²SCAN+rVV10": -5.16, "rev-vdW-DF2": -4.51, "optB88-vdW": -4.55}, {"member": "MoO₂Cl₂ [dichlorodioxomolybdenum]", "note": "It binds more strongly beyond a barrier to its entry.", "rev-vdW-DF2": -0.74, "optB88-vdW": -0.98}, {"member": "NiCp₂ [bis(cyclopentadienyl)nickel]", "r²SCAN+rVV10": -0.52, "rev-vdW-DF2": -0.43}, {"member": "Rh(acac)₃ [tris(acetylacetonato)rhodium]", "r²SCAN+rVV10": -0.86, "rev-vdW-DF2": -0.75, "optB88-vdW": -1.12}, {"member": "Ru(C₆H₆)(chd) [(benzene)(1,3-cyclohexadiene)ruthenium]", "r²SCAN+rVV10": -0.64, "rev-vdW-DF2": -0.54, "optB88-vdW": -0.78}, {"member": "Ru(EtCp)(NC₄H₄) [(ethylcyclopentadienyl)(pyrrolyl)ruthenium]", "r²SCAN+rVV10": -0.72, "rev-vdW-DF2": -0.59, "optB88-vdW": -0.83}, {"member": "Ru(EtCp)(dmpd) [(2,4-dimethylpentadienyl)(ethylcyclopentadienyl)ruthenium]", "r²SCAN+rVV10": -0.7, "optB88-vdW": -0.84}, {"member": "Ru(EtCp)₂ [bis(ethylcyclopentadienyl)ruthenium]", "r²SCAN+rVV10": -0.63, "optB88-vdW": -0.82}, {"member": "Ru(PhEt)(Et-chd) [(1-ethyl-1,4-cyclohexadiene)(ethylbenzene)ruthenium]", "r²SCAN+rVV10": -0.78, "rev-vdW-DF2": -0.66, "optB88-vdW": -0.95}, {"member": "Ru(acac)₂(CO)₂ [bis(acetylacetonato)dicarbonylruthenium]", "r²SCAN+rVV10": -1.51, "rev-vdW-DF2": -0.83, "optB88-vdW": -1.07}, {"member": "Ru(chd)(CO)₃ [tricarbonyl(1,3-cyclohexadiene)ruthenium]", "note": "It binds more strongly beyond a barrier to its entry.", "r²SCAN+rVV10": -0.51, "rev-vdW-DF2": -0.37}, {"member": "Ru(cymene)(chd) [(1,3-cyclohexadiene)(p-cymene)ruthenium]", "r²SCAN+rVV10": -0.58, "rev-vdW-DF2": -0.51, "optB88-vdW": -0.76}, {"member": "Ru(dmbd)(CO)₃ [tricarbonyl(2,3-dimethylbutadiene)ruthenium]", "note": "It binds more strongly beyond a barrier to its entry.", "rev-vdW-DF2": -0.45, "optB88-vdW": -0.66}, {"member": "Ru(dmpd)₂ [bis(2,4-dimethylpentadienyl)ruthenium]", "r²SCAN+rVV10": -0.7, "rev-vdW-DF2": -0.6, "optB88-vdW": -0.85}, {"member": "Ru(tmm)(CO)₃ [tricarbonyl(trimethylenemethane)ruthenium]", "note": "It binds more strongly beyond a barrier to its entry.", "r²SCAN+rVV10": -0.45, "rev-vdW-DF2": -0.33, "optB88-vdW": -0.55}, {"member": "RuCpEt(CO)₂ [dicarbonyl(cyclopentadienyl)(ethyl)ruthenium]", "r²SCAN+rVV10": -0.58, "rev-vdW-DF2": -0.46, "optB88-vdW": -0.66}, {"member": "RuCp₂ [bis(cyclopentadienyl)ruthenium]", "rev-vdW-DF2": -0.48, "optB88-vdW": -0.67}, {"member": "RuO₄ [ruthenium tetroxide]", "rev-vdW-DF2": -2.09, "optB88-vdW": -2.37}, {"member": "Si(OH)(OtBu)₃ [tris(tert-butoxy)(hydroxy)silane]", "r²SCAN+rVV10": -0.86, "rev-vdW-DF2": -0.74, "optB88-vdW": -1.1}, {"member": "SiH(NMe₂)₃ [tris(dimethylamino)silane]", "r²SCAN+rVV10": -0.58, "rev-vdW-DF2": -0.51, "optB88-vdW": -0.71}, {"member": "SiH₂(NEt₂)₂ [bis(diethylamino)silane]", "r²SCAN+rVV10": -0.54, "rev-vdW-DF2": -0.47, "optB88-vdW": -0.7}, {"member": "SiH₃(NiPr₂) [(diisopropylamino)silane]", "r²SCAN+rVV10": -0.55, "rev-vdW-DF2": -0.49, "optB88-vdW": -0.69}, {"member": "Ta(NMe₂)₅ [pentakis(dimethylamido)tantalum]", "r²SCAN+rVV10": -0.64, "rev-vdW-DF2": -0.54, "optB88-vdW": -0.82}, {"member": "Ta(NtBu)(NMe₂)₃ [(tert-butylimido)tris(dimethylamido)tantalum]", "r²SCAN+rVV10": -0.77, "rev-vdW-DF2": -0.66, "optB88-vdW": -0.96}, {"member": "TaCl₅ [tantalum pentachloride]", "note": "It binds more strongly beyond a barrier to its entry. It's held by a transfer of charge, with no bond, and so this depends on its coverage.", "r²SCAN+rVV10": -0.85, "rev-vdW-DF2": -0.72, "optB88-vdW": -0.91}, {"member": "TiBr₄ [titanium tetrabromide]", "note": "It binds more strongly beyond a barrier to its entry. It's held by a transfer of charge, with no bond, and so this depends on its coverage.", "r²SCAN+rVV10": -0.98, "rev-vdW-DF2": -0.64, "optB88-vdW": -0.88}, {"member": "TiCl₄ [titanium tetrachloride]", "note": "It binds more strongly beyond a barrier to its entry. It's held by a transfer of charge, with no bond, and so this depends on its coverage.", "r²SCAN+rVV10": -0.82, "rev-vdW-DF2": -0.68, "optB88-vdW": -0.86}]}, {"quantity": "the energy of the fastest reaction's top on the full layer, from the reactants, in eV"}, {"quantity": "the whole precursor's adsorption energy on the layer with one molecule missing, in eV", "methods_and_checks": ["Plane-wave PAW DFT on slabs in the DFT code. Learned potentials proposed the structures, r²SCAN+rVV10 converged them, and any other method is a single point on those. Energies have no zero-point terms. Each member has the fastest of its searched reactions, by transition-state theory at 250 °C and 10 Pa, so the sort can change along the series. A product can fall back until its by-product leaves, or until a further step uses it up, which is assumed to take a second. An H atom that splits off an arriving molecule on a metal is assumed not to return. The layer is one packing in a small periodic cell, on an ideal slab, and a missing molecule repeats in every cell. A real layer has a range of gaps, and boundaries and dirt, and can spread aside to make room. A co-reactant can also change it, as by hydrolysing a silane's remaining ligands. So these numbers don't say whether a real film grows. No barrier in a layer has been checked against a measurement. Forty cases on layers were searched again, from another seed and with twice the effort. In r²SCAN+rVV10, 76 bound states moved by 0.06 eV on average (5% of the binding), and three were lower by 0.2 to 0.9 eV. 126 reactions' tops moved by 0.15 eV (13% of their mean distance from the gas's level): 12 were lower by 0.2 to 1.3 eV, and 14 higher by 0.2 to 1.0. So the fastest rate at 250 °C moved over a hundredfold on 17 of 75 faces. Both searches share their potentials and their rules for sites, and can miss the same path. These are calculated steps on ideal slabs, and no forecast of whether or where a film grows, even where the methods agree. A rule that we built on such steps called 22 of 50 published cases of selective deposition rightly (44%), where always saying “no selectivity” gets 25."], "members": [{"member": "Al(iBu)₃ [triisobutylaluminium]", "r²SCAN+rVV10": -2.29, "rev-vdW-DF2": -1.87, "optB88-vdW": -2.23}, {"member": "AlCl₃ [aluminium trichloride]", "r²SCAN+rVV10": -2.95, "rev-vdW-DF2": -2.6, "optB88-vdW": -2.62}, {"member": "AlEt₃ [triethylaluminium]", "r²SCAN+rVV10": -2.51, "rev-vdW-DF2": -2.03, "optB88-vdW": -2.11}, {"member": "AlHMe₂ [hydridodimethylaluminium]", "r²SCAN+rVV10": -3.03, "rev-vdW-DF2": -2.62, "optB88-vdW": -2.61}, {"member": "AlH₃(NMe₃) [trihydrido(trimethylamine)aluminium]", "rev-vdW-DF2": -3.4, "optB88-vdW": -3.42}, {"member": "AlMe₂(OiPr) [isopropoxodimethylaluminium]", "rev-vdW-DF2": -1.84, "optB88-vdW": -2.06}, {"member": "CCTBA [dicobalt hexacarbonyl tert-butylacetylene]", "r²SCAN+rVV10": -7.68, "rev-vdW-DF2": -6.67, "optB88-vdW": -6.22}, {"member": "Co(CO)₃(NO) [tricarbonyl(nitrosyl)cobalt]", "rev-vdW-DF2": -3.27, "optB88-vdW": -3.39}, {"member": "Co(iPr-amd)₂ [bis(N,N'-diisopropylacetamidinato)cobalt]", "r²SCAN+rVV10": -1.24, "rev-vdW-DF2": -0.96, "optB88-vdW": -1.46}, {"member": "CoCp(CO)₂ [dicarbonyl(cyclopentadienyl)cobalt]", "note": "No sound bound state of the whole precursor was found, but a pose reacted as DFT relaxed it."}, {"member": "CoCp₂ [bis(cyclopentadienyl)cobalt]", "r²SCAN+rVV10": -1.65, "rev-vdW-DF2": -1.35}, {"member": "Cu(dmap)₂ [bis(1-dimethylamino-2-propoxo)copper]", "r²SCAN+rVV10": -2.31, "rev-vdW-DF2": -2.03, "optB88-vdW": -2.43}, {"member": "Cu(hfac)₂ [bis(hexafluoroacetylacetonato)copper]", "r²SCAN+rVV10": -3.57, "rev-vdW-DF2": -2.95, "optB88-vdW": -3.37}, {"member": "Hf(NEtMe)₄ [tetrakis(ethylmethylamido)hafnium]", "r²SCAN+rVV10": -2.83, "rev-vdW-DF2": -2.13, "optB88-vdW": -2.33}, {"member": "Hf(NMe₂)₄ [tetrakis(dimethylamido)hafnium]", "r²SCAN+rVV10": -3.04, "rev-vdW-DF2": -2.38, "optB88-vdW": -2.51}, {"member": "Hf(NO₃)₄ [tetrakis(nitrato)hafnium]", "rev-vdW-DF2": -2.11, "optB88-vdW": -2.53}, {"member": "Hf(OiPr)₄ [tetraisopropoxohafnium]", "r²SCAN+rVV10": -2.28, "rev-vdW-DF2": -1.57, "optB88-vdW": -1.96}, {"member": "Hf(OtBu)₄ [tetrakis(tert-butoxo)hafnium]", "r²SCAN+rVV10": -1.24, "rev-vdW-DF2": -0.97, "optB88-vdW": -1.5}, {"member": "HfCp(NMe₂)₃ [(cyclopentadienyl)tris(dimethylamido)hafnium]", "r²SCAN+rVV10": -2.57, "rev-vdW-DF2": -1.92, "optB88-vdW": -2.01}, {"member": "HfCp(OMe)₃ [(cyclopentadienyl)trimethoxohafnium]", "r²SCAN+rVV10": -2.44, "rev-vdW-DF2": -1.84, "optB88-vdW": -2.07}, {"member": "HfCpCl₃ [trichloro(cyclopentadienyl)hafnium]", "r²SCAN+rVV10": -2.84, "rev-vdW-DF2": -2.38, "optB88-vdW": -2.46}, {"member": "HfCp₂Cl₂ [dichlorobis(cyclopentadienyl)hafnium]", "r²SCAN+rVV10": -1.86, "rev-vdW-DF2": -1.45, "optB88-vdW": -1.51}, {"member": "HfCp₂Me₂ [bis(cyclopentadienyl)dimethylhafnium]", "r²SCAN+rVV10": -1.62, "rev-vdW-DF2": -1.14, "optB88-vdW": -1.02}, {"member": "HfI₄ [hafnium tetraiodide]", "r²SCAN+rVV10": -4.97, "optB88-vdW": -4.28}, {"member": "Ir(MeCp)(chd) [(1,3-cyclohexadiene)(methylcyclopentadienyl)iridium]", "r²SCAN+rVV10": -1.11, "rev-vdW-DF2": -0.95, "optB88-vdW": -1.22}, {"member": "Ir(acac)₃ [tris(acetylacetonato)iridium]", "r²SCAN+rVV10": -1.45, "rev-vdW-DF2": -0.81, "optB88-vdW": -1.04}, {"member": "MoCl₅ [molybdenum pentachloride]", "r²SCAN+rVV10": -6.14, "rev-vdW-DF2": -5.38, "optB88-vdW": -5.37}, {"member": "MoO₂Cl₂ [dichlorodioxomolybdenum]", "r²SCAN+rVV10": -3.6, "rev-vdW-DF2": -3.08, "optB88-vdW": -3.13}, {"member": "NiCp₂ [bis(cyclopentadienyl)nickel]", "r²SCAN+rVV10": -3.59, "rev-vdW-DF2": -3.53, "optB88-vdW": -3.26}, {"member": "Rh(acac)₃ [tris(acetylacetonato)rhodium]", "r²SCAN+rVV10": -2.1, "rev-vdW-DF2": -1.41, "optB88-vdW": -1.63}, {"member": "Ru(C₆H₆)(chd) [(benzene)(1,3-cyclohexadiene)ruthenium]", "r²SCAN+rVV10": -1.98, "rev-vdW-DF2": -1.58, "optB88-vdW": -1.75}, {"member": "Ru(EtCp)(NC₄H₄) [(ethylcyclopentadienyl)(pyrrolyl)ruthenium]", "r²SCAN+rVV10": -2.25, "rev-vdW-DF2": -2.0, "optB88-vdW": -2.24}, {"member": "Ru(EtCp)(dmpd) [(2,4-dimethylpentadienyl)(ethylcyclopentadienyl)ruthenium]", "r²SCAN+rVV10": -1.43, "rev-vdW-DF2": -1.1}, {"member": "Ru(EtCp)₂ [bis(ethylcyclopentadienyl)ruthenium]", "r²SCAN+rVV10": -0.91, "rev-vdW-DF2": -0.58, "optB88-vdW": -0.83}, {"member": "Ru(PhEt)(Et-chd) [(1-ethyl-1,4-cyclohexadiene)(ethylbenzene)ruthenium]", "r²SCAN+rVV10": -1.73, "rev-vdW-DF2": -1.19, "optB88-vdW": -1.22}, {"member": "Ru(acac)₂(CO)₂ [bis(acetylacetonato)dicarbonylruthenium]", "r²SCAN+rVV10": -2.77, "rev-vdW-DF2": -2.1, "optB88-vdW": -2.31}, {"member": "Ru(chd)(CO)₃ [tricarbonyl(1,3-cyclohexadiene)ruthenium]", "rev-vdW-DF2": -3.35, "optB88-vdW": -3.37}, {"member": "Ru(cymene)(chd) [(1,3-cyclohexadiene)(p-cymene)ruthenium]", "r²SCAN+rVV10": -2.11, "rev-vdW-DF2": -1.56, "optB88-vdW": -1.74}, {"member": "Ru(dmbd)(CO)₃ [tricarbonyl(2,3-dimethylbutadiene)ruthenium]", "r²SCAN+rVV10": -4.21, "rev-vdW-DF2": -3.62, "optB88-vdW": -3.54}, {"member": "Ru(dmpd)₂ [bis(2,4-dimethylpentadienyl)ruthenium]", "r²SCAN+rVV10": -2.16, "rev-vdW-DF2": -1.58, "optB88-vdW": -1.63}, {"member": "Ru(tmm)(CO)₃ [tricarbonyl(trimethylenemethane)ruthenium]", "r²SCAN+rVV10": -3.9, "rev-vdW-DF2": -3.33, "optB88-vdW": -3.19}, {"member": "RuCpEt(CO)₂ [dicarbonyl(cyclopentadienyl)(ethyl)ruthenium]", "r²SCAN+rVV10": -3.27, "rev-vdW-DF2": -2.81, "optB88-vdW": -2.82}, {"member": "RuCp₂ [bis(cyclopentadienyl)ruthenium]", "r²SCAN+rVV10": -1.0, "rev-vdW-DF2": -0.72, "optB88-vdW": -0.81}, {"member": "RuO₄ [ruthenium tetroxide]", "rev-vdW-DF2": -3.7, "optB88-vdW": -3.95}, {"member": "Si(OH)(OtBu)₃ [tris(tert-butoxy)(hydroxy)silane]", "r²SCAN+rVV10": -1.33, "rev-vdW-DF2": -1.05, "optB88-vdW": -1.48}, {"member": "SiH(NMe₂)₃ [tris(dimethylamino)silane]", "r²SCAN+rVV10": -1.61, "rev-vdW-DF2": -1.29, "optB88-vdW": -1.55}, {"member": "SiH₂(NEt₂)₂ [bis(diethylamino)silane]", "r²SCAN+rVV10": -3.85, "rev-vdW-DF2": -3.29, "optB88-vdW": -3.39}, {"member": "SiH₃(NiPr₂) [(diisopropylamino)silane]", "note": "No sound bound state of the whole precursor was found, but a pose reacted as DFT relaxed it."}, {"member": "Ta(NMe₂)₅ [pentakis(dimethylamido)tantalum]", "r²SCAN+rVV10": -1.46, "rev-vdW-DF2": -1.17, "optB88-vdW": -1.56}, {"member": "Ta(NtBu)(NMe₂)₃ [(tert-butylimido)tris(dimethylamido)tantalum]", "r²SCAN+rVV10": -2.4, "rev-vdW-DF2": -1.75}, {"member": "TaCl₅ [tantalum pentachloride]", "r²SCAN+rVV10": -4.31, "rev-vdW-DF2": -3.7, "optB88-vdW": -3.67}, {"member": "TiBr₄ [titanium tetrabromide]", "r²SCAN+rVV10": -4.43, "rev-vdW-DF2": -3.8, "optB88-vdW": -3.8}, {"member": "TiCl₄ [titanium tetrachloride]", "r²SCAN+rVV10": -3.69, "rev-vdW-DF2": -3.12}]}, {"quantity": "the energy of the fastest reaction's top on the layer with one molecule missing, from the reactants, in eV"}]}